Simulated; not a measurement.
{"series": "Ordered monolayers: R = undec-10-enyl; bare Cu(100); 3.94 molecules per nm²", "what_changes": "the head", "about": "These values are gathered from the members' own records, and the series may have further members that aren't given here. A pair of members is compared in the methods that have both. The methods disagree on it if two put it in opposite orders, each by more than any stated margin, and it's otherwise too close to tell if one is within that margin. Signs are counted likewise. A percentage is null where the mean size is within the margin. Agreement between methods doesn't show that they're right.", "quantities": [{"quantity": "the energy of the equation, per molecule, in eV", "methods_and_checks": ["Plane-wave PAW DFT in VASP 6.6.1, at 0 K with no vibrations. rev-vdW-DF2 relaxed the structures, and r²SCAN+rVV10, optB88-vdW and BEEF-vdW are single points on those. These calculations missed our marks against measured monolayers, as their changes of work function are off by 69 to 87%, mostly too negative, and their energies are unchecked. A second, harder search of 55 random layers found a packing over 0.1 eV lower for 3 of them, by up to 0.3 eV (16%). It moved their changes of work function, which depend strongly on the packing, by about 0.14 eV (12%) on average, and by up to 1.6 eV."], "members": [{"member": "R–COOH → RCOO* + ½ H₂", "rev-vdW-DF2": -1.72, "r²SCAN+rVV10": -2.04, "optB88-vdW": -2.2, "BEEF-vdW": -1.22}, {"member": "R–PO(OH)₂ → RPO₃H* + ½ H₂", "rev-vdW-DF2": -2.45, "r²SCAN+rVV10": -2.77, "optB88-vdW": -2.94, "BEEF-vdW": -1.9}, {"member": "R–SH → RS* + ½ H₂", "rev-vdW-DF2": -2.27, "r²SCAN+rVV10": -2.56, "optB88-vdW": -2.57, "BEEF-vdW": -1.71}], "agreement": {"margin": 0.1, "all methods": {"on_each_member's_sign": {"agree": 3, "disagree": 0}, "on_each_pair's_order": {"agree": 3, "disagree": 0}}, "r²SCAN+rVV10 against rev-vdW-DF2": {"on_each_member's_sign": {"agree": 3, "disagree": 0}, "on_each_pair's_order": {"agree": 3, "disagree": 0}, "mean_difference": -0.31, "mean_absolute_difference_as_percent_of_the_mean_size": 14.4, "mean_absolute_difference_in_changes_between_members_as_percent_of_their_mean_size": 4.1}, "optB88-vdW against rev-vdW-DF2": {"on_each_member's_sign": {"agree": 3, "disagree": 0}, "on_each_pair's_order": {"agree": 3, "disagree": 0}, "mean_difference": -0.423, "mean_absolute_difference_as_percent_of_the_mean_size": 19.7, "mean_absolute_difference_in_changes_between_members_as_percent_of_their_mean_size": 26.0}, "BEEF-vdW against rev-vdW-DF2": {"on_each_member's_sign": {"agree": 3, "disagree": 0}, "on_each_pair's_order": {"agree": 3, "disagree": 0}, "mean_difference": 0.537, "mean_absolute_difference_as_percent_of_the_mean_size": 25.0, "mean_absolute_difference_in_changes_between_members_as_percent_of_their_mean_size": 8.2}}}, {"quantity": "the change of work function, in eV", "methods_and_checks": ["Plane-wave PAW DFT in VASP 6.6.1, at 0 K with no vibrations. rev-vdW-DF2 relaxed the structures, and r²SCAN+rVV10, optB88-vdW and BEEF-vdW are single points on those. These calculations missed our marks against measured monolayers, as their changes of work function are off by 69 to 87%, mostly too negative, and their energies are unchecked. A second, harder search of 55 random layers found a packing over 0.1 eV lower for 3 of them, by up to 0.3 eV (16%). It moved their changes of work function, which depend strongly on the packing, by about 0.14 eV (12%) on average, and by up to 1.6 eV."], "members": [{"member": "R–COOH → RCOO* + ½ H₂", "rev-vdW-DF2": -0.48, "r²SCAN+rVV10": -0.51, "optB88-vdW": -0.47, "BEEF-vdW": -0.32}, {"member": "R–PO(OH)₂ → RPO₃H* + ½ H₂", "rev-vdW-DF2": -1.1, "r²SCAN+rVV10": -1.12, "optB88-vdW": -1.07, "BEEF-vdW": -0.92}, {"member": "R–SH → RS* + ½ H₂", "rev-vdW-DF2": -1.2, "r²SCAN+rVV10": -1.23, "optB88-vdW": -1.13, "BEEF-vdW": -1.04}], "agreement": {"margin": 0.3, "all methods": {"on_each_member's_sign": {"agree": 3, "disagree": 0}, "on_each_pair's_order": {"agree": 2, "disagree": 0, "too_close_to_tell": 1}}, "r²SCAN+rVV10 against rev-vdW-DF2": {"on_each_member's_sign": {"agree": 3, "disagree": 0}, "on_each_pair's_order": {"agree": 2, "disagree": 0, "too_close_to_tell": 1}, "mean_difference": -0.0267, "mean_absolute_difference_as_percent_of_the_mean_size": 2.9, "mean_absolute_difference_in_changes_between_members_as_percent_of_their_mean_size": 1.4}, "optB88-vdW against rev-vdW-DF2": {"on_each_member's_sign": {"agree": 3, "disagree": 0}, "on_each_pair's_order": {"agree": 2, "disagree": 0, "too_close_to_tell": 1}, "mean_difference": 0.0367, "mean_absolute_difference_as_percent_of_the_mean_size": 4.0, "mean_absolute_difference_in_changes_between_members_as_percent_of_their_mean_size": 8.3}, "BEEF-vdW against rev-vdW-DF2": {"on_each_member's_sign": {"agree": 3, "disagree": 0}, "on_each_pair's_order": {"agree": 2, "disagree": 0, "too_close_to_tell": 1}, "mean_difference": 0.167, "mean_absolute_difference_as_percent_of_the_mean_size": 18.0, "mean_absolute_difference_in_changes_between_members_as_percent_of_their_mean_size": 2.8}}}]}